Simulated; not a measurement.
{"property": "nucleation of a metal on a surface: a small cluster, flat against heaped", "metal": "Rh", "atoms": 3, "substrate": "fluorinated α-Al₂O₃(0001), with 15.3 bridging F per nm²", "series": ["Rh clusters on fluorinated α-Al₂O₃(0001), with 15.3 bridging F per nm², by the number of atoms", "Clusters of 3 atoms on fluorinated α-Al₂O₃(0001), with 15.3 bridging F per nm², by the metal", "Clusters of 3 Rh atoms, by the substrate"], "slab": "The slab was cut from the bulk crystal, with 4 Al–O₃–Al layers, of which the lowest is held. Each outer Al and its three O were replaced by three F. Its back has the same ending, which is held too. Its cell has 126 atoms.", "method": "Plane-wave PAW DFT, with a dipole correction, a 2×2 k-mesh and 0.03 eV of Gaussian smearing, from which the energies are extrapolated to none. r²SCAN+rVV10 (cutoff 570 eV) chose the structures. PBEsol (510 eV) and rev-vdW-DF2 (510 eV) relaxed those again wherever they give a value, with no wider search. All are on r²SCAN+rVV10's lattice. In the DFT code each final energy had a search for lower electronic states with collinear spins, which doesn't try every magnetic order. There is no spin–orbit, zero-point or thermal term, and no vibrations were calculated. The free atom is in each method's lowest state, which needn't be the real atom's.", "search": "The learned potentials PET-MAD-S v1.6.0 and PET-OMat-S v1.0.0 (with D3) and a third one relaxed 370 random, grown and altered starts, and any that split or came within 4.3 Å of its periodic image was dropped. r²SCAN+rVV10 at 450 eV on a 1×1 k-mesh shifted off Γ began to relax 17 of their low structures, and went on with 8, of which 5 had the full settings. A potential also chose some of the relaxations' steps, but every structure here ends on DFT's own forces (at most 0.06 eV/Å, or 0.08 in the other relaxed methods).", "definitions": "A cluster is heaped if an atom sits on top of others, or stands over 1.2 Å above one and clearly further from the slab, so an upright one counts. Any other is called flat, and can be tilted, puckered or even three-dimensional. Either may be a saddle. One under which a bond of the slab has parted counts apart, as reacted. Reactions, alloying and defects weren't searched for. But for their difference, the energies are of the lower of flat and heaped, and a positive binding is a gain.", "known_errors": "This method missed our own marks against measurements. In r²SCAN+rVV10, dimers' binding on metals had a median error of 47% (0.09 eV; always guessing the measured median gives 34%), too strong in 6 of 14, with the right sign in 10 of 11 changes over 0.1 eV. Lone atoms' binding, nearly all on metals, had a median error of 26% (0.53 eV; always guessing the measured median gives 15%), too strong in 21 of 26, with the right sign in 48 of 62 changes over 0.1 eV. Whether the flat cluster of six is the lower gave the observed wetting in 50 of 59 pairs, and wrongly said 'wets' in 9 and 'does not wet' in 0, while guessing that metals alone are wetted gets 50. No nitride, silica or passivated face was among these. A search of twice the effort from another seed, on 25 random pairs of this sort, ended over 0.1 eV lower for 8 of 129 structures and as much higher for 1 (by at most 1.2 eV, or 11% of that one's binding against free atoms). It found 6 forms that the first hadn't, and missed 3. With a denser mesh (and a metal one layer thicker) or a wider sheet, the binding per atom of 12 clusters of four against free atoms moved by at most 0.09 eV (2%). Heaped less flat moved by at most 0.11 eV (10% of its mean size), but for one case whose new search missed the lowest heap, by 2.0 eV.", "energies_eV": {"heaped less flat, for the whole cluster (positive if flat is lower)": {"r²SCAN+rVV10": -0.12, "PBEsol": -0.09, "rev-vdW-DF2": -0.04}, "binding per atom, against lone adatoms": {"r²SCAN+rVV10": 1.85, "PBEsol": 2.65, "rev-vdW-DF2": 2.31}, "binding of the last atom, against a lone adatom": {"r²SCAN+rVV10": 3.07, "PBEsol": 4.03, "rev-vdW-DF2": 3.51}, "energy per atom over the bulk metal": {"r²SCAN+rVV10": 3.74, "PBEsol": 4.01, "rev-vdW-DF2": 3.68}, "binding per atom, against free atoms": {"r²SCAN+rVV10": 2.04, "PBEsol": 2.67, "rev-vdW-DF2": 2.43}}, "agreement_on_the_sign": {"heaped less flat, for the whole cluster (positive if flat is lower)": "too close to tell, as a value is within 0.05 eV of zero", "binding per atom, against lone adatoms": "all 3 methods agree"}, "changes_of_form": ["Of the flat structures that r²SCAN+rVV10 followed, 3 became heaped. So the one that is given may be barely stable, or a saddle."], "structures_in_r²SCAN+rVV10": {"surface_cell_ang": [[12.58, 0.0], [-6.29, 10.89]], "flat": {"shape": "planar", "raised_atoms": 0, "distances_between_neighbours_ang": [2.34, 2.34, 2.34], "each_atom's_nearest_in_the_slab_ang": ["F 3.46", "F 3.35", "F 3.40"], "heights_over_the_clean_slab's_highest_atom_but_H_ang": [3.16, 3.04, 3.06], "largest_move_of_a_slab_atom_but_H_ang": 0.04, "bader_charge_e": 0.08, "atoms'_Hirshfeld_moments_muB": [1.0, 1.0, 1.0], "moment_of_the_cell_muB": 3.0, "highest_filled_and_lowest_empty_level_on_the_mesh_from_the_vacuum_eV": [-4.55, -3.81], "binding_within_the_cluster_lifted_off_and_frozen_eV": 5.63, "binding_of_that_frozen_cluster_to_the_slab_eV": 0.38, "distance_to_its_periodic_image_ang": 10.4, "atoms_from_its_middle_ang": ["Rh -1.34 0.19 0.07", "Rh 0.51 -1.25 -0.04", "Rh 0.83 1.07 -0.03"], "nearest_slab_atoms_ang": ["F 1.47 -0.33 -3.11", "F -0.54 1.50 -3.11", "F -1.11 -1.15 -3.11", "F 2.51 1.96 -3.08", "F 0.35 -3.19 -3.08", "F -3.03 1.25 -3.09"]}, "heaped": {"shape": "planar", "raised_atoms": 2, "distances_between_neighbours_ang": [2.33, 2.34, 2.35], "each_atom's_nearest_in_the_slab_ang": ["F 2.60, F 2.62, F 2.88", "F 4.14", "F 4.13"], "heights_over_the_clean_slab's_highest_atom_but_H_ang": [2.02, 4.03, 4.08], "largest_move_of_a_slab_atom_but_H_ang": 0.02, "bader_charge_e": 0.04, "atoms'_Hirshfeld_moments_muB": [0.9, 1.0, 1.0], "moment_of_the_cell_muB": 3.0, "highest_filled_and_lowest_empty_level_on_the_mesh_from_the_vacuum_eV": [-4.27, -3.49], "binding_within_the_cluster_lifted_off_and_frozen_eV": 5.63, "binding_of_that_frozen_cluster_to_the_slab_eV": 0.5, "distance_to_its_periodic_image_ang": 10.2, "atoms_from_its_middle_ang": ["Rh -0.05 0.00 -1.36", "Rh 0.59 1.02 0.65", "Rh -0.54 -1.02 0.70"], "nearest_slab_atoms_ang": ["F -1.16 -1.20 -3.38", "F -0.07 1.66 -3.38", "F 1.87 -0.71 -3.39", "F -2.61 0.83 -3.39"]}}, "lone_adatom": {"binding_against_the_free_atom_eV": {"r²SCAN+rVV10": 0.19, "PBEsol": 0.02, "rev-vdW-DF2": 0.13}, "in_r²SCAN+rVV10": {"each_atom's_nearest_in_the_slab_ang": ["F 3.00, F 3.01, F 3.05"], "heights_over_the_clean_slab's_highest_atom_but_H_ang": [2.44], "largest_move_of_a_slab_atom_but_H_ang": 0.01, "bader_charge_e": 0.06, "atoms'_Hirshfeld_moments_muB": [2.9], "moment_of_the_cell_muB": 3.0, "highest_filled_and_lowest_empty_level_on_the_mesh_from_the_vacuum_eV": [-4.72, -3.37]}}, "free_atom's_unpaired_electrons": {"r²SCAN+rVV10": 3.0, "PBEsol": 3.0, "rev-vdW-DF2": 3.0, "HSE06+D3(BJ)": 3.0}, "bulk_metal_cohesive_energy_eV": {"r²SCAN+rVV10": 5.79, "PBEsol": 6.67, "rev-vdW-DF2": 6.11}, "clean_slab_in_r²SCAN+rVV10": {"band_edges_from_the_vacuum_on_a_3x3_mesh_through_Gamma_eV": [-9.32, -1.61]}, "other_runs": "Those of the lone adatom, the clean slab and the other references are in this pair's record of two atoms, and each smaller cluster's in its own.", "run_times": ["relaxations with a learned potential, and not DFT, 4 runs (129 atoms): 1 to 23 s each on one shared H100.", "search for a cluster's structures on the learned potential PET-MAD-S v1.6.0 (129 atoms): 510 s on 8 vCPUs (Intel Xeon).", "search for a cluster's structures on the learned potential PET-OMat-S v1.0.0 (129 atoms): 618 s on 8 vCPUs (AMD EPYC).", "r²SCAN+rVV10 points of a first look at a cluster, in the DFT code, 8 runs (129 atoms): 239 to 2,372 s each on 8 vCPUs (AMD EPYC 9755, Intel Xeon).", "r²SCAN+rVV10 points of a first look at a cluster (first steps chosen on PET-MAD-S v1.6.0, corrected to them), in the DFT code, 2 runs (129 atoms): 288 to 581 s each on 8 vCPUs (AMD EPYC 9755, Intel Xeon).", "r²SCAN+rVV10 points of a first look at a cluster (first steps chosen on PET-OMat-S v1.0.0, corrected to them), in the DFT code, 7 runs (129 atoms): 354 to 540 s each on 8 vCPUs (AMD EPYC 9755, Intel Xeon).", "r²SCAN+rVV10 points that relax a cluster (first steps chosen on PET-OMat-S v1.0.0, corrected to them), in the DFT code, 5 runs (129 atoms): 286 to 810 s each on 8 vCPUs (AMD EPYC 9755, Intel Xeon).", "r²SCAN+rVV10 points that relax a cluster, in the DFT code, 3 runs (129 atoms): 265 to 326 s each on 8 vCPUs (AMD EPYC 9755).", "r²SCAN+rVV10 points that relax a cluster, with the search for lower states (first steps chosen on PET-OMat-S v1.0.0, corrected to them), in the DFT code, 3 runs (129 atoms): 1,305 to 4,711 s each on 16 vCPUs (AMD EPYC, Intel Xeon 6975P-C, Intel Xeon Platinum 8488C).", "r²SCAN+rVV10 points that relax a cluster, with the search for lower states, in the DFT code, 2 runs (129 atoms): 2,702 to 2,745 s each on 16 vCPUs (Intel Xeon).", "PBEsol points that relax a cluster, with the search for lower states, in the DFT code, 2 runs (129 atoms): 615 to 798 s each on 16 vCPUs (AMD EPYC, Intel Xeon).", "rev-vdW-DF2 points that relax a cluster, with the search for lower states, in the DFT code, 2 runs (129 atoms): 595 to 1,823 s each on 16 vCPUs (AMD EPYC, Intel Xeon).", "r²SCAN+rVV10 single points of a cluster lifted off its slab, with the search for lower states, in the DFT code, 2 runs (3 atoms): 218 to 298 s each on 8 vCPUs (AMD EPYC 9755)."]}